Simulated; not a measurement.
{"formula": "Zr6VTe2", "space_group": "P-62m", "property": "orbital make-up of the electronic states", "method": {"name": "r²SCAN, with Löwdin's projections of the states", "program": "our DFT code", "known_error": "In our tests on 61 crystals, our DFT code and VASP agreed within 0.05 eV on a centre and 1 point on a share nine times in ten, but another choice of orbitals often changes a share by 10 to 60% of itself, and typically moves a centre by 0.1 eV, or by 0.3 for an early metal's d and 0.7 for a metal's p."}, "notes": ["Our DFT code projects the states on free atoms' orbitals, made orthogonal by Löwdin's method, and our own script averages over energy, so counts and shares are approximate.", "A shell's centre is the mean energy of the middle 80% of its filled states, over all its element's atoms, and its marks are the means around their 10% and 90% points. Its count includes its share of the bonds, so a formally empty shell has one too.", "Energies are from the Fermi level, and states are counted down to −17 eV. A shell may have gaps between its marks, so its centre is a mean and needn't be a level. Weight in a distant band can pull a mark far out, and the centre too.", "Densities of states are of both spins, and are converged to about 5%, except beside narrow peaks and in dips. Those at the Fermi level are averaged over about 0.1 eV, so beside a steep edge they take in its tail.", "The rest of the states lies in shells that aren't named, such as most elements' outer s, or in no orbital, as between the atoms. Most metals' empty p shells aren't projected on, so their neighbours' counts and shares take in part of that weight.", "These states are calculated without spin–orbit coupling, which would split Te 5p."], "caution": "The crystal's structure or ground state is in some doubt; see the notes after the results.", "structure": {"cell": {"a": 7.776, "c": 3.755}, "sites": [["Zr", "3f", 0.4081, 0, 0], ["Zr", "3g", 0.7554, 0, 0.5], ["V", "1a", 0, 0, 0], ["Te", "2d", "1/3", "2/3", 0.5]], "relaxed_in": "r²SCAN", "starting_structure": "a guess, made by putting other elements into another crystal's structure, and relaxing or resizing it with learned potentials"}, "values": {"filled_shells": {"Zr 4d": {"electrons_per_atom": 3.2, "centre_eV": -1.76, "lower_mark_eV": -4.9, "upper_mark_eV": -0.4}, "V 3d": {"electrons_per_atom": 3.9, "centre_eV": -1.55, "lower_mark_eV": -2.3, "upper_mark_eV": -0.5}, "Te 5s": {"electrons_per_atom": 1.6, "centre_eV": -13.17, "lower_mark_eV": -13.6, "upper_mark_eV": -11.6}, "Te 5p": {"electrons_per_atom": 4.2, "centre_eV": -5.12, "lower_mark_eV": -6.3, "upper_mark_eV": -2.9}}, "states_at_the_fermi_level_per_eV_per_atom": 0.45, "mean_states_per_eV_per_atom_in_ranges_from_the_fermi_level": {"−1.5 to 0 eV": 0.93, "−0.3 to 0 eV": 0.64, "0 to 0.3 eV": 0.75, "0 to 1.5 eV": 0.85}, "shares_at_the_fermi_level_percent": {"Zr 4d": 78, "V 3d": 11, "Te 5p": 2, "the rest": 9}, "states_at_the_fermi_level_per_eV_per_atom_of_its_element": {"Zr 4d": 0.52, "V 3d": 0.46, "Te 5s": 0.006, "Te 5p": 0.036}}, "ground_state": {"method": "r²SCAN", "program": "our DFT code", "energy_above_hull_meV_per_atom": 15, "magnetic_order": "antiferromagnetic"}, "notes_on_the_results": {"notes": ["Within 1.5 eV of the Fermi level the density of states, per eV and atom and averaged over about 0.1 eV, is highest (1.37) at −1.15 eV. It stays above half of that from −2.43 to −0.58 eV, which reaches beyond those 1.5 eV. Within 1.5 eV of the Fermi level it is lowest (0.45) at the Fermi level.", "The remaining notes are on the crystal's structure and ground state.", "Only some starts reach its moments, and DFT often gives such a metal moments that the real one lacks, so this one's may not be real."]}, "run_times": {"this_property": ["Our DFT code, r²SCAN single point with density of states (18 atoms, 180 k-points, 900-point k-mesh for the density of states, spin-polarised): 1.9 min on 16 vCPUs (AMD EPYC)."]}}